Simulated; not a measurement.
{"formula": "Eu2AtBr3", "space_group": "P6_3mc", "property": "effective masses", "method": {"name": "r²SCAN+rVV10 without spin–orbit coupling or phonons, as the bare bands' conductivity masses, averaged over each edge's carriers at 300 K", "program": "The DFT code and BoltzTraP2 26.3.1"}, "notes": ["A carrier's mass is the harmonic mean over directions.", "The distance to the next band is the least at one k-point, among the states within 0.1 eV of the edge.", "A density-of-states mass is that of one band with both spins which would hold as many carriers.", "Spin–orbit coupling on its heavy atoms can change the masses markedly.", "Spin–orbit coupling splits a degenerate valence top, and can make the holes' density-of-states mass lighter.", "The moments are held in their order, which a real crystal may have lost at 300 K. Another order, even of nearly the same energy, can halve or double a heavy mass.", "Values are capped at 50 mₑ. A heavier mass is only rough, and the interpolation's noise can make it far too light.", "r²SCAN+rVV10 puts europium's filled 4f states too high, so the holes here may be theirs where a real crystal's aren't.", "The remaining notes are on the crystal's structure and ground state.", "Nearly all the compounds of At from which the hull is built are copies of like elements' compounds, so a missing competing phase is likelier than usual.", "r²SCAN can make the volume of a compound of divalent Eu 5% too small. Spin–orbit coupling, left out unless a result names it, is strong in At. In our r²SCAN tests it raised four astatides' formation energies by 0.2 eV per At atom, lowered KAtF₄'s by as much, and narrowed the astatides' gaps by up to 0.9 eV.", "r²SCAN puts europium's filled 4f states too high, so the real gap may be much wider than r²SCAN's.", "With spin–orbit coupling a gap in r²SCAN+rVV10 is usually too narrow, so it needn't be nearer the real one than the gap without.", "r²SCAN+rVV10 can choose the wrong magnetic order, or give one to a crystal that really has none."], "caution": "Some of these results are doubtful; see the notes after them.", "values": {"electron_mass_mₑ": 0.7, "electron_masses_by_direction_mₑ": {"in the ab plane": 0.55, "along c": 1.5}, "electron_density_of_states_mass_mₑ": 1.1, "effective_density_of_conduction_states_at_300_K_per_cm3": 3.1e+19, "conduction_bottom_at": "M", "distance_to_the_next_conduction_band_of_its_spin_eV": 0.0, "distance_to_the_conduction_bottom_of_the_other_spin_eV": 0.5, "hole_mass_mₑ": 25, "hole_masses_by_direction_mₑ": {"in the ab plane": 17, "along c": "over 50"}, "hole_density_of_states_mass_mₑ": 12, "effective_density_of_valence_states_at_300_K_per_cm3": 1e+21, "valence_top_at": "Γ", "distance_to_the_next_valence_band_of_its_spin_eV": 0.0, "distance_to_the_valence_top_of_the_other_spin_eV": 2.46}, "structure": {"cell": {"a": 4.537, "c": 25.394}, "sites": [["Eu", "2b", "1/3", "2/3", 0], ["Eu", "2b", "1/3", "2/3", 0.2668], ["At", "2b", "1/3", "2/3", 0.5802], ["Br", "2a", 0, 0, 0.2069], ["Br", "2a", 0, 0, 0.4414], ["Br", "2b", "1/3", "2/3", 0.8276]], "relaxed_in": "r²SCAN+rVV10", "starting_structure": "a guess, made by putting other elements into another crystal's structure, with its cell estimated from like compounds, by learned potentials and a fit to DFT's volumes"}, "ground_state": {"method": "r²SCAN+rVV10", "program": "dft", "energy_above_hull_meV_per_atom": 62, "magnetic_order": "ferromagnetic", "kind_of_order_is_decided_in_this_method": false}, "notes_on_the_results": {"notes": ["Holes, whose edge lies at Γ: 16.6 mₑ in the ab plane and 4000 along c, with a harmonic mean of 24.9. Their density-of-states mass, that of one band with both spins which would hold as many carriers as all their valleys do, is 11.8 mₑ. Four bands of one spin meet at the edge, to within 5 meV. The other spin's edge lies about 2.46 eV lower.", "The gap of these bands, 1.07 eV, is well under HSE06's, 3.09, so their edges may be other states than the real ones, or have other shapes.", "The remaining notes are on the crystal's structure and ground state.", "The magnetic order is undecided, since the lowest states are too close to rank with confidence.", "The gap depends on the order: in r²SCAN+rVV10 and on the same k-points, another state, with opposed spins and no net moment, has a gap that is 0.05 eV wider."], "on_the_method": {"known_error": "We have no test on magnets or on bands as narrow as its holes', whose masses depend strongly on the functional, and whose real carriers often hop as small polarons."}}, "run_times": {"this_property": ["r²SCAN+rVV10 single point with band energies, 7 runs (12 atoms, 128 k-points, spin-polarised): from 84 s (bands at 22 k-points) to 9.1 min (bands at 320 k-points) on 16 vCPUs (Intel Xeon), summing to 27 min.", "BoltzTraP2, band interpolation and Boltzmann transport (12 atoms, 32 bands, 186 irreducible k-points): 31 s on 4 vCPUs (AMD EPYC).", "Together these used 7.2 vCPU-hours."]}}